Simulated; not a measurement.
{"formula": "AgCmSe2", "space_group": "P-42_1m", "property": "magnetic ordering temperature, exchange couplings and magnons", "method": {"name": "r²SCAN+rVV10 fit to collinear orders' energies, with a classical Monte Carlo", "program": "The DFT code and UppASD 6.0.2", "known_error": "Our tests had too few crystals with such spins to give its error."}, "notes": ["These values belong to the calculated collinear order, which may well not be the real one, and another order would have others.", "The couplings are from the energies of collinear orders, with the relaxed crystal held. 22 runs were made, in cells of up to 32 atoms. The k-meshes have 15 to 48 points.", "The Curie–Weiss temperature is much rougher than an ordering temperature, and can have the wrong sign where couplings compete.", "With the same couplings, quantum spins S would have mean-field and Curie–Weiss temperatures (S + 1)/S times as large as these classical ones.", "The remaining notes are on the crystal's structure and ground state.", "Nearly all the compounds of Cm from which the hull is built are copies of like elements' compounds, so a missing competing phase is likelier than usual.", "The gap in r²SCAN+rVV10 is typically 20 to 30% too narrow, by our tests.", "r²SCAN+rVV10 can choose the wrong magnetic order, or give one to a crystal that really has none."], "values": {"neel_temperature_K": null}, "structure": {"cell": {"a": 6.823, "c": 4.339}, "sites": [["Ag", "2a", 0, 0, 0], ["Cm", "2c", 0, 0.5, 0.2161], ["Se", "4e", 0.2026, 0.7026, 0.7252]], "relaxed_in": "r²SCAN+rVV10", "starting_structure": "a guess, made by putting other elements into another crystal's structure, with its cell estimated from like compounds, by learned potentials and a fit to DFT's volumes"}, "ground_state": {"method": "r²SCAN+rVV10", "program": "dft", "energy_above_hull_meV_per_atom": 7, "magnetic_order": "antiferromagnetic"}, "notes_on_the_results": {"notes": ["Because of the f moments of Cm, none of the figures below is given as a value.", "They are fitted to E = −Σ J e·e over pairs of unit vectors, so a positive J favours parallel spins. There are 7 couplings, out to 8.3 Å, which take in those of longer bonds. Of the couplings, 3 are too small to tell from none, and taken as none. The model lacks a coupling between spins two steps apart along a row of neighbours, at 8.7 Å. The fit misses the energies by 0.23 meV per spin, where those energies span 5.2 meV per spin. So large a misfit could hide weak couplings that matter, so the results are rough. The spins are Cm 7.0 μB, by the orders' net moments. Spin–orbit coupling is left out, and the functional describes the f moments of Cm badly, so what follows may be far from the truth.", "The chief couplings in meV, each with the first atom's number of such neighbours and how their spins lie: Cm–Cm −1.99 (2 at 4.34 Å, opposed), −0.12 (4 at 5.18 Å, half opposed), +0.35 (4 at 5.42 Å, half opposed), −0.19 (4 at 6.82 Å, opposed).", "All of one atom's couplings add up to: Cm +4.74 meV. In such a sum each counts as positive where it favours this order. In the model, parallel spins lie 4.3 meV per spin above this order, with the structure held.", "Cooled in UppASD, the model ends in another collinear order, 0.19 meV per spin below this order. That gain is 7.3% of the cooled state's energy. In that state the Cm–Cm pairs at 5.42 Å that are opposed in this order have a mean cosine of +1.00, and the Cm–Cm pairs at 6.82 Å that are opposed in this order have a mean cosine of +1.00. The gain is under twice what the fit misses its own energies by, so it doesn't show which state is really lower.", "In a classical Monte Carlo (UppASD) the cooled state orders at 9.0 K, against 20 K in mean field. That state isn't the collinear order that was calculated. The Curie–Weiss temperature is −15 K for these classical spins."]}, "run_times": {"this_property": ["r²SCAN+rVV10 single point, 11 runs (spin-polarised): from 72 s (8 atoms, 48 k-points) to 4.1 min (16 atoms, 24 k-points) on 4 vCPUs (Intel Xeon), summing to 28 min.", "r²SCAN+rVV10 single point, 11 runs (32 atoms, spin-polarised): from 76 s (16 k-points) to 3.9 min (18 k-points) on 16 vCPUs (Intel Xeon), summing to 28 min.", "UppASD, classical Heisenberg Monte Carlo temperature scan with the model's ground state (4 spins and 28 couplings per cell, supercells of some thousands of spins): 17 s on 16 vCPUs (Intel Xeon).", "Together these used 9.4 vCPU-hours."]}}